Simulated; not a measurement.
{"formula": "EuRuB", "space_group": "P4/nmm", "property": "orbital make-up of the electronic states", "method": {"name": "r²SCAN+rVV10, with Löwdin's projections of the states", "program": "our DFT code", "known_error": "In our tests on 61 crystals, our DFT code and VASP agreed within 0.05 eV on a centre and 1 point on a share nine times in ten, but another choice of orbitals often changes a share by 10 to 60% of itself, and typically moves a centre by 0.1 eV, or by 0.3 for an early metal's d and 0.7 for a metal's p."}, "notes": ["Our DFT code projects the states on free atoms' orbitals, made orthogonal by Löwdin's method, and our own script averages over energy, so counts and shares are approximate.", "A shell's centre is the mean energy of the middle 80% of its filled states, over all its element's atoms, and its marks are the means around their 10% and 90% points. Its count includes its share of the bonds, so a formally empty shell has one too.", "Energies are from the Fermi level, and states are counted down to −12 eV, or −17 for Eu 5d and B 2p. A shell may have gaps between its marks, so its centre is a mean and needn't be a level. Weight in a distant band can pull a mark far out, and the centre too.", "Densities of states are of both spins, and are converged to about 5%, except beside narrow peaks and in dips. Those at the Fermi level are averaged over about 0.1 eV, so beside a steep edge they take in its tail.", "The rest of the states lies in shells that aren't named, such as most elements' outer s, or in no orbital, as between the atoms. Most metals' empty p shells aren't projected on, so their neighbours' counts and shares take in part of that weight.", "The d shell of Eu is wide enough to take in part of the neighbours' states, so its weight in the filled states and at the Fermi level can be too high.", "These states are calculated without spin–orbit coupling, which would split Eu 4f.", "The remaining notes are on the crystal's structure and ground state.", "r²SCAN puts Eu's filled 4f levels too high, which narrows the gap of a compound of divalent Eu or closes it, and its volume can be 5% too small."], "caution": "The crystal's structure or ground state is in some doubt; see the notes after the results.", "values": {"filled_shells": {"Eu 5d": {"electrons_per_atom": 1.4, "centre_eV": -1.99, "lower_mark_eV": -6.4, "upper_mark_eV": -0.3}, "Eu 4f": {"electrons_per_atom": 6.8, "centre_eV": -0.4, "lower_mark_eV": -0.6, "upper_mark_eV": -0.2}, "Ru 4d": {"electrons_per_atom": 7.2, "centre_eV": -2.84, "lower_mark_eV": -5.9, "upper_mark_eV": -0.7}, "B 2p": {"electrons_per_atom": 2.3, "centre_eV": -3.44, "lower_mark_eV": -5.2, "upper_mark_eV": -1.5}}, "states_at_the_fermi_level_per_eV_per_atom": 0.65, "mean_states_per_eV_per_atom_in_ranges_from_the_fermi_level": {"−1.5 to 0 eV": 2.12, "−0.3 to 0 eV": 2.0, "0 to 0.3 eV": 0.55, "0 to 1.5 eV": 0.51}, "shares_at_the_fermi_level_percent": {"Ru 4d": 37, "Eu 4f": 29, "Eu 5d": 19, "B 2p": 8, "the rest": 7}, "states_at_the_fermi_level_per_eV_per_atom_of_its_element": {"Eu 5d": 0.37, "Eu 4f": 0.57, "Ru 4d": 0.72, "B 2p": 0.16}}, "structure": {"origin_choice": 2, "cell": {"a": 3.975, "c": 7.724}, "sites": [["Eu", "2c", 0.25, 0.25, 0.3066], ["Ru", "2a", 0.75, 0.25, 0], ["B", "2c", 0.25, 0.25, 0.9106]], "relaxed_in": "r²SCAN+rVV10", "starting_structure": "a guess, made by putting other elements into another crystal's structure, and relaxing or resizing it with learned potentials"}, "ground_state": {"method": "r²SCAN+rVV10", "program": "our DFT code", "energy_above_hull_meV_per_atom": 18, "magnetic_order": "ferromagnetic"}, "notes_on_the_results": {"notes": ["Within 1.5 eV of the Fermi level the density of states, per eV and atom and averaged over about 0.1 eV, is highest (7.68) at −0.40 eV. It stays above half of that from −0.53 to −0.23 eV. Within 1.5 eV of the Fermi level it is lowest (0.39) at +1.30 eV.", "The remaining notes are on the crystal's structure and ground state.", "r²SCAN+rVV10 can choose the wrong magnetic order in a metal."]}, "run_times": {"this_property": ["Our DFT code, r²SCAN+rVV10 single point with density of states, 2 runs (6 atoms, 2,601-point k-mesh for the density of states, spin-polarised): 15 s (405 k-points) and 25 s (1,372 k-points) on 16 vCPUs (AMD EPYC)."]}}